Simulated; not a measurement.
{"formula": "K2SiS3", "space_group": "P-1", "property": "orbital make-up of the electronic states", "method": {"name": "r²SCAN+rVV10, with Löwdin's projections of the states", "program": "our DFT code", "known_error": "In our tests on 61 crystals, our DFT code and VASP agreed within 0.05 eV on a centre and 1 point on a share nine times in ten, but another choice of orbitals often changes a share by 10 to 60% of itself, and typically moves a centre by 0.1 eV, or by 0.3 for an early metal's d and 0.7 for a metal's p."}, "notes": ["Our DFT code projects the states on free atoms' orbitals, made orthogonal by Löwdin's method, and our own script averages over energy, so counts and shares are approximate.", "A shell's centre is the mean energy of the middle 80% of its filled states, over all its element's atoms, and its marks are the means around their 10% and 90% points. Its count includes its share of the bonds, so a formally empty shell has one too.", "Energies are from the valence-band top, and states are counted down to −17 eV. A shell may have gaps between its marks, so its centre is a mean and needn't be a level. Weight in a distant band can pull a mark far out, and the centre too.", "The shares of the highest filled and the lowest empty state are means over any states that are degenerate with them. Those within 0.3 eV can differ, since a flatter band nearby can outweigh that state.", "The remaining notes are on the crystal's structure and ground state.", "The gap in r²SCAN+rVV10 is typically 20 to 30% too narrow, by our tests."], "caution": "Some of these results are doubtful; see the notes after them.", "structure": {"cell": {"a": 6.595, "b": 7.096, "c": 8.107, "alpha": 73.75, "beta": 69.21, "gamma": 65.06}, "sites": [["K", "2i", 0.085, 0.2018, 0.1339], ["K", "2i", 0.3345, 0.5603, 0.3093], ["Si", "2i", 0.3712, 0.0562, 0.6827], ["S", "2i", 0.1788, 0.3669, 0.7209], ["S", "2i", 0.2771, 0.9704, 0.486], ["S", "2i", 0.3794, 0.8271, 0.907]], "relaxed_in": "r²SCAN+rVV10", "starting_structure": "a guess, made by putting other elements into another crystal's structure, and relaxing or resizing it with learned potentials"}, "values": {"filled_shells": {"K 3p": {"electrons_per_atom": 6.0, "centre_eV": -12.71, "lower_mark_eV": -12.9, "upper_mark_eV": -12.4}, "Si 3p": {"electrons_per_atom": 2.2, "centre_eV": null, "lower_mark_eV": null, "upper_mark_eV": -2.4}, "S 3p": {"electrons_per_atom": 4.9, "centre_eV": -1.68, "lower_mark_eV": -4.8, "upper_mark_eV": -0.2}}, "shares_within_0.3_eV_of_the_valence_band_top_percent": {"S 3p": 98, "the rest": 2}, "shares_within_0.3_eV_of_the_conduction_band_bottom_percent": {"S 3p": 26, "Si 3p": 18, "the rest": 56}, "shares_of_the_highest_filled_state_percent": {"S 3p": 99, "the rest": 1}, "shares_of_the_lowest_empty_state_percent": {"S 3p": 23, "Si 3p": 19, "the rest": 58}}, "ground_state": {"method": "r²SCAN+rVV10", "program": "our DFT code", "energy_above_hull_meV_per_atom": 0, "magnetic_order": "none"}, "notes_on_the_results": {"notes": ["Part of Si 3p lies far down, among the s bands, which pull its lower mark down to −12.6 eV, and can pull its centre too, which comes out at −6.29 eV, so neither is given as a value.", "The highest energy at which K 3p holds most of the states is −12.56 eV, and the next band begins 0.20 eV above that.", "The rest of the states lies in shells that aren't named, such as most elements' outer s, or in no orbital, as between the atoms. At the conduction-band bottom it is so large that the named shells are a poor description. Most metals' empty p shells aren't projected on, so their neighbours' counts and shares take in part of that weight."]}, "run_times": {"this_property": ["Our DFT code, r²SCAN+rVV10 single point with density of states (12 atoms, 80 k-points, 720-point k-mesh for the density of states): 66 s on 16 vCPUs (Intel Xeon)."]}}